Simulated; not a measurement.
{"formula": "Cu3O4", "space_group": "P2_1/c", "property": "magnetocrystalline anisotropy and orbital moments", "method": {"name": "r²SCAN with spin–orbit coupling, by second variation with a local stand-in for r²SCAN's exchange–correlation kernel in the spins' response", "program": "dft", "known_error": "On 20 ferromagnetic metals in our tests, given their measured structures and orders, it had the measured easy direction for 15 and the anisotropy constant within a factor of two for 10, but another order can reverse its sign."}, "notes": ["These values belong to the calculated collinear order, which may well not be the real one, and another order would have others.", "The finest k-mesh has 2,304 points, with 87 empty bands and a smearing of 0.1 eV.", "An element's sites are numbered as they come in the structure.", "The remaining notes are on the crystal's structure and ground state.", "Without a U, r²SCAN can turn an insulating oxide or halide with moments into a metal.", "r²SCAN can give a metal moments that are too large, or that the real one lacks, and can choose the wrong order."], "caution": "The crystal's structure or ground state is in some doubt; see the notes after the results.", "values": {"anisotropy_constant_MJ_per_m3": null}, "structure": {"cell": {"a": 3.369, "b": 8.438, "c": 5.153, "beta": 104.47}, "sites": [["Cu", "2a", 0, 0, 0], ["Cu", "4e", 0.302, 0.1418, 0.5516], ["O", "4e", 0.0676, 0.1912, 0.8338], ["O", "4e", 0.4671, 0.0428, 0.2707]], "relaxed_in": "r²SCAN", "starting_structure": "a guess, made by putting other elements into another crystal's structure, and relaxing or resizing it with learned potentials"}, "ground_state": {"method": "r²SCAN", "program": "dft", "energy_above_hull_meV_per_atom": 0, "magnetic_order": "ferromagnetic", "kind_of_order_is_decided_in_this_method": false}, "notes_on_the_results": {"notes": ["None of the figures below is given as a value, since it is an oxide or a halide that comes out as a metal, which is often false and then spoils the anisotropy.", "Spin–orbit coupling is added to the collinear state by second variation. In r²SCAN the spin moments within atomic spheres are Cu1 0.09, Cu2 0.20, O1 0.03, O2 0.08 μB. The net spin moment gives μ₀M = 0.12 T.", "The easiest direction comes out as [−0.56 0 1]. Spins along [1 0 0.37] cost 0.0136 meV per magnetic atom more, and along b, the hardest, 0.0313. The barrier between the first two is K = 0.061 MJ/m³, to within about 0.004 from the k-points and their smearing.", "Orbital moments within atomic spheres, in second variation, with the spins along [−0.56 0 1] and then along [1 0 0.37], and positive where parallel to the atom's spin: Cu1 0.004 and 0.001; Cu2 0.007 and 0.014 μB.", "The remaining notes are on the crystal's structure and ground state.", "The magnetic order is undecided, since the lowest states are too close to rank with confidence."]}, "run_times": {"this_property": ["r²SCAN single point with force-theorem magnetic anisotropy, 2 runs (14 atoms, 288 k-points, spin-polarised): 46 s and 2.9 min (2,304-point k-mesh for the non-self-consistent bands) on 16 vCPUs (AMD EPYC).", "pymatgen, Ewald sums of magnetic dipoles: 1 s on 4 vCPUs (AMD EPYC).", "Together these used 59 vCPU-minutes."]}}